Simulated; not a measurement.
{"formula": "KLuSiS4", "space_group": "P2_1", "property": "Bader charges", "method": {"name": "r²SCAN, with Bader's analysis of the density", "program": "our DFT code", "known_error": "In our tests on over 100 crystals, our DFT code's and VASP's mean charges of an element differed by 0.01 e in the median, and by about 0.3 e at most, in perchlorates, where our DFT code's match a calculation with all the electrons."}, "notes": ["A Bader charge is not an oxidation state: in a salt it's usually smaller, and in an alloy it also counts how the atoms share the space.", "Our own script averages the atoms' charges, and gives any maximum of the density on a bond between two like atoms of a non-metal or metalloid to those atoms.", "The remaining notes are on the crystal's structure and ground state.", "The gap in r²SCAN is typically 20 to 30% too narrow, by our tests."], "caution": "The crystal's structure or ground state is in some doubt; see the notes after the results.", "values": {"mean_charges_e": {"K": 0.86, "Lu": 2.03, "Si": 2.72, "S": -1.4}, "mean_basin_volumes_Å3": {"K": 22.1, "Lu": 14.1, "Si": 5.3, "S": 32.0}}, "structure": {"cell": {"a": 6.319, "b": 6.575, "c": 8.564, "beta": 107.51}, "sites": [["K", "2a", 0.2345, 0, 0.4362], ["Lu", "2a", 0.2697, 0.0218, 0.9506], ["Si", "2a", 0.2776, 0.4831, 0.1717], ["S", "2a", 0.0718, 0.4245, 0.9306], ["S", "2a", 0.078, 0.4846, 0.3279], ["S", "2a", 0.4781, 0.7505, 0.783], ["S", "2a", 0.4786, 0.7485, 0.1965]], "relaxed_in": "r²SCAN", "starting_structure": "a guess, made by putting other elements into another crystal's structure, and relaxing or resizing it with learned potentials"}, "ground_state": {"method": "r²SCAN", "program": "our DFT code", "energy_above_hull_meV_per_atom": 0, "magnetic_order": "none"}, "notes_on_the_results": {"notes": ["The remaining notes are on the crystal's structure and ground state.", "Learned potentials relaxed some other structures of this formula and put them higher, and DFT didn't calculate them, so one may still be lower."]}, "run_times": {"this_property": ["Our DFT code, r²SCAN single point with Bader charges (14 atoms, 120 k-points): 13 s on 16 vCPUs (Intel Xeon)."]}}